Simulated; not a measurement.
{"reaction": "HfCl4 + cyclo[CH2SiH2CH2SiH2] → Hf(CH2SiH2CH2SiH2Cl)Cl3", "site": "cyclo[CH2SiH2CH2SiH2] stands for a carbosilane ring of two Si. The surface is a low-k SiOCH.", "what": "Exchange, which opens the ring. It breaks Hf–Cl and Si–C, and makes Hf–C and Si–Cl.", "about": "In area-selective deposition, unwanted growth often starts at a few sites or flaws of the surface that should stay bare. This is one first reaction at such a site, of a precursor, a fragment of one, an inhibitor, a co-reactant or a by-product. The second reactant is a small molecule that stands for one site of a surface, and its other groups only cap the bonds that would go on into the solid. It's free in the gas, so it lacks the solid's stiffness, crowding and neighbouring sites, and a cap that bends round and binds can set a value or a trend. Each molecule is taken as a monomer, though some dimerise, as many of Al's do. The entropies and rates are those of two free molecules, so they don't give a chance of sticking to a surface. The reaction was listed by rule, so the same pair may react faster in another way, and its molecules may never have been made. A complex may be held by a cap, and needn't be the lowest. Formulas show which atoms were joined at the start, and no multiple bonds.", "method": {"program": "PySCF 2.15.1, in Gaussian basis sets with density fitting. Elements beyond Kr have scalar-relativistic core potentials, and lighter ones no relativity.", "search": "The learned potential OrbMol-v2 searched each molecule's shapes, conformers and spins. It sought the path from random guesses with the bonds half made, and by drawing the free molecules together, and followed each saddle down on both sides. Isomers of one complex are taken to interconvert freely.", "structures": "The lowest few forms of each molecule and the lowest path's saddles were relaxed in ωB97X-D3(BJ), in def2-TZVP with def2-SVP on C and H. So were that path's intermediates, and the reactants' complex and the deepest one where the potential binds them by over 34 kJ/mol, in one whole spin. That functional also gave the harmonic vibrations (by finite differences), the dipoles, the Mayer bond orders and the Hirshfeld charges, whose free atoms are spherical, spin-restricted Hartree–Fock ones.", "energies": "Single points on those structures in def2-TZVPD, with no counterpoise correction. ωB97M-V is the main method, and each molecule has the spin that is lowest in it. Open shells are unrestricted, and so is a singlet saddle, pair's complex or molecule with a partly filled d shell, where ωB97X-D3(BJ) finds that lower. Those states were tested for stability only in that functional, from which the others start. The d⁰ molecules of Cr, Ru and Os were tested too, unless a doubt says otherwise, but are taken as open shells only where all four functionals prefer that by 8 kJ/mol or more, since exact exchange favours it. Other singlet molecules are restricted and untested. r²SCAN has no exact exchange, and usually puts barriers too low. Spin–orbit coupling is left out, but for the levels of free O, OH and halogen atoms, which are from separate first-order PBE0 runs in our DFT code.", "CCSD(T)": "On restricted Hartree–Fock orbitals with a frozen core, in def2-TZVPP, plus MP2's change on going to def2-QZVPP. It isn't extrapolated to a complete basis. Transition metals' outer s and p shells, and the d shells of Ga to Br and In to I, are correlated in these valence bases with no counterpoise correction, which overbinds their saddles and complexes (by up to 26 kJ/mol, or 39%, in a few tests in MP2).", "thermal_terms": "Ideal gases at 1 bar, of rigid rotors with unscaled harmonic vibrations, each in one conformer. The entropy of modes under about 100 cm⁻¹ is damped by Grimme's formula. All the methods share these terms.", "rates": "Transition-state theory from the free reactants over each saddle, with Eckart's tunnelling. That is in series with their meeting, as hard spheres 5 Å across, and with the products' parting, by detailed balance with such a meeting (or for a single product, with its falling apart at kT/h). They're forward rates, in the limit of high pressure, with any complex in a steady state. An error of 10 kJ/mol changes one eightfold at 300 °C. The shared entropies' error can be tenfold too, and isn't in the spread."}, "known_errors": ["Against measurements on small molecules, ωB97M-V missed three of our five marks. Its reaction enthalpies are off by 7 kJ/mol on average (8%) in 27 cases with no transition metal, which passed, and by 20 (24%) in 14 with one, which missed. Its 16 rates of abstraction are off threefold on average, which passed. Its 12 other rates are off twentyfold, and their changes between like cases by 106%, which missed. The worst are its only two of transition metals: Ti(NMe2)4 with NH3 is ten million times too slow, for no known reason, and Fe(CO)4 with H2, which changes spin, 20,000 times too fast. Its 20 activation energies are off by 7 kJ/mol (42%), which missed. In that order CCSD(T), which lacks that Ti case, is off by 6%, 16%, elevenfold, eightfold and 21%. Four more cases have no calculated rate. Nearly all the rates are of silanes and germanes, and none is of Mo, W, Ru, Rh or Ir, nor of an exchange between centres, a silylation, an addition to an oxo or a transfer of O.", "In 47 random cases with a rate, most of them small, a separate search from other random starts gave one over ten times higher in 1 (2%), by 300,000 times, and over ten times lower in 2.", "DFT refines only the potential's lowest saddle for a stage, unless that fails. ", "No site's model was checked against a measurement on a surface. So a small difference between two sites may be chance."], "molecules": {"HfCl4": {"spin": "singlet", "reacting_bonds": ["Hf–Cl 2.31 Å, order 1.17"], "charges_e": ["Hf +0.66"], "dipole_D": 0.0, "symmetry_number": 12}, "cyclo[CH2SiH2CH2SiH2]": {"spin": "singlet", "reacting_bonds": ["Si–C 1.89 Å, order 1.03"], "charges_e": ["Si +0.34"], "dipole_D": 0.4, "symmetry_number": 2}, "Hf(CH2SiH2CH2SiH2Cl)Cl3": {"spin": "singlet", "reacting_bonds": ["Hf–C 2.19 Å, order 1.02", "Si–Cl 2.12 Å, order 0.91"], "charges_e": ["Hf +0.60", "Si +0.36"], "dipole_D": 4.57, "symmetry_number": 1}}, "the_parted_bond_in_the_product": "Hf–Cl 2.78 Å, order 0.32", "reaction_enthalpy_at_298_K_kJ_mol": {"ωB97M-V": -25.0, "PW6B95-D3(BJ)": -20.0, "PBE0-D3(BJ)": -20.9, "r²SCAN-D4": -15.8, "CCSD(T)": -23.7, "range": "9.2 kJ/mol, 44% of their mean size", "signs": "agree"}, "of_which_zero_point_kJ_mol": 4.8, "reaction_entropy_at_298_K_J_mol_K": -156.4, "ωB97M-V_reaction_free_energy_at_1_bar_kJ_mol": {"100 °C": 33.8, "200 °C": 50.0, "300 °C": 66.0, "400 °C": 81.9}, "paths": [{"whole_spin": "singlet", "tries": 128, "path": "The lowest found. A lower one may exist.", "stages": [{"saddle_between": "the reactants' complex and the product, by descents on the potential, whose saddle is like this one", "imaginary_mode_cm-1": "173i", "enthalpy_over_the_free_reactants_at_298_K_kJ_mol": {"ωB97M-V": 93.6, "PW6B95-D3(BJ)": 82.4, "PBE0-D3(BJ)": 85.8, "r²SCAN-D4": 95.4, "CCSD(T)": 93.0, "range": "13.0 kJ/mol, 14% of their mean size", "signs": "agree"}, "of_which_zero_point_kJ_mol": 6.4, "entropy_at_298_K_J_mol_K": -176.8, "parting": ["Hf–Cl 2.58 Å, order 0.52", "Si–C 2.19 Å, order 0.59"], "forming": ["Hf–C 2.37 Å, order 0.54", "Si–Cl 2.31 Å, order 0.70"], "other_bonds_between_the_two": ["Hf–Si 2.82 Å, order 0.27", "Hf–H 2.20 Å, order 0.20"], "charge_on_the_first_reactants_atoms_e": -0.12, "structure_Å": "Hf 0.00 0.00 0.00; Cl 1.24 1.13 1.65; Cl -2.18 -0.58 -1.25; Cl -0.11 -2.11 1.01; Cl 1.47 -0.25 -1.80; C -3.26 2.70 0.66; H -4.34 2.81 0.84; H -2.69 3.14 1.50; Si -2.44 3.26 -0.91; H -3.25 2.89 -2.10; H -1.99 4.66 -1.02; C -1.04 2.03 -0.66; H -0.33 2.59 -0.03; H -0.57 1.78 -1.63; Si -2.62 0.95 0.41; H -3.81 0.10 0.68; H -1.63 0.39 1.42"}]}], "rates": {"°C": [100, 200, 300, 400], "log10_rate_constant_cm3_per_molecule_and_s": {"ωB97M-V": [-28.8, -25.8, -23.9, -22.5], "PW6B95-D3(BJ)": [-27.2, -24.6, -22.9, -21.6], "PBE0-D3(BJ)": [-27.7, -25.0, -23.2, -21.9], "r²SCAN-D4": [-29.0, -26.0, -24.1, -22.6], "CCSD(T)": [-28.7, -25.8, -23.8, -22.5], "range": [1.8, 1.4, 1.2, 1.0]}, "ωB97M-V_log10_chance_per_collision": [-19.2, -16.3, -14.4, -13.1], "ωB97M-V_limited_at_300_°C_by": "a saddle", "ωB97M-V_tunnelling_factor_at_the_highest_saddle": [1.0, 1.0, 1.0, 1.0]}, "doubts": ["Some of these results are doubtful; see the notes after them."], "notes_on_the_results": {"doubts": ["In the product the new group has bent back and binds the metal again (Hf–Cl 2.78 Å, order 0.32), which lowers its enthalpy and entropy. A surface may not allow that, unless it's by a neighbouring group of the site itself.", "The highest saddle is also held by another of the model's groups (Hf–H 2.20 Å, order 0.20). Unless that is a neighbouring group of the site itself, a surface may not offer it, so the saddle may lie too low.", "In the product the parted bond is only 0.47 Å longer than it was, so some of it remains, as a bridge or as in a σ complex."]}, "run_times": ["search over shapes, conformers and spins, with the learned potential OrbMol-v2, 3 runs (5 to 17 atoms): 17 to 51 s each on 4 vCPUs (AMD EPYC, Intel Xeon).", "ωB97X-D3(BJ) relaxations and vibrations, and single points in four functionals, in PySCF (5 atoms): 181 s on 8 vCPUs (AMD EPYC).", "ωB97X-D3(BJ) relaxations and vibrations, and single points in four functionals, in PySCF (12 atoms): 348 s on 4 vCPUs (AMD EPYC).", "ωB97X-D3(BJ) relaxations and vibrations, and single points in four functionals, in PySCF (17 atoms): 3,029 s on 16 vCPUs (Intel Xeon).", "search for a reaction's path, with the learned potential OrbMol-v2, 2 runs (17 atoms): 282 to 354 s each on 16 vCPUs (AMD EPYC, Intel Xeon).", "ωB97X-D3(BJ) saddle search and vibrations, and single points in four functionals, in PySCF (17 atoms): 1,423 s on 16 vCPUs (AMD EPYC).", "CCSD(T) in a triple-zeta basis, and MP2 in that and a quadruple-zeta one, in PySCF, 2 runs (17 atoms): 5,704 to 8,375 s each on 32 vCPUs (AMD EPYC, Intel Xeon).", "CCSD(T) in a triple-zeta basis, and MP2 in that and a quadruple-zeta one, in PySCF, 2 runs (5 to 12 atoms): 256 to 430 s each on 8 vCPUs (AMD EPYC, Intel Xeon)."]}